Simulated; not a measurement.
{"formula": "Sc3Pd4Al4", "space_group": "Immm", "property": "orbital make-up of the electronic states", "method": {"name": "r²SCAN, with Löwdin's projections of the states", "program": "our DFT code", "known_error": "In our tests on 61 crystals, our DFT code and VASP agreed within 0.05 eV on a centre and 1 point on a share nine times in ten, but another choice of orbitals often changes a share by 10 to 60% of itself, and typically moves a centre by 0.1 eV, or by 0.3 for an early metal's d and 0.7 for a metal's p."}, "notes": ["Our DFT code projects the states on free atoms' orbitals, made orthogonal by Löwdin's method, and our own script averages over energy, so counts and shares are approximate.", "A shell's centre is the mean energy of the middle 80% of its filled states, over all its element's atoms, and its marks are the means around their 10% and 90% points. Its count includes its share of the bonds, so a formally empty shell has one too.", "Energies are from the Fermi level, and states are counted down to −12 eV, or −17 for Sc 3d and Al 3p. A shell may have gaps between its marks, so its centre is a mean and needn't be a level. Weight in a distant band can pull a mark far out, and the centre too.", "Densities of states are of both spins, and are converged to about 5%, except beside narrow peaks and in dips. Those at the Fermi level are averaged over about 0.1 eV, so beside a steep edge they take in its tail.", "The rest of the states lies in shells that aren't named, such as most elements' outer s, or in no orbital, as between the atoms. Most metals' empty p shells aren't projected on, so their neighbours' counts and shares take in part of that weight.", "The d shell of Sc is wide enough to take in part of the neighbours' states, so its weight in the filled states and at the Fermi level can be too high."], "structure": {"cell": {"a": 4.069, "b": 6.918, "c": 13.634}, "sites": [["Sc", "2a", 0, 0, 0], ["Sc", "4j", 0.5, 0, 0.3806], ["Pd", "4h", 0, 0.198, 0.5], ["Pd", "4i", 0, 0, 0.212], ["Al", "8l", 0, 0.2982, 0.3228]], "relaxed_in": "r²SCAN", "starting_structure": "a guess, made by putting other elements into a known structure and scaling its cell"}, "values": {"filled_shells": {"Sc 3d": {"electrons_per_atom": 1.7, "centre_eV": -1.98, "lower_mark_eV": -5.0, "upper_mark_eV": -0.1}, "Pd 4d": {"electrons_per_atom": 9.3, "centre_eV": -3.84, "lower_mark_eV": -5.1, "upper_mark_eV": -2.5}, "Al 3p": {"electrons_per_atom": 2.4, "centre_eV": -3.1, "lower_mark_eV": -6.5, "upper_mark_eV": -0.5}}, "states_at_the_fermi_level_per_eV_per_atom": 0.71, "mean_states_per_eV_per_atom_in_ranges_from_the_fermi_level": {"−1.5 to 0 eV": 0.5, "−0.3 to 0 eV": 0.59, "0 to 0.3 eV": 0.6, "0 to 1.5 eV": 0.61}, "shares_at_the_fermi_level_percent": {"Sc 3d": 50, "Al 3p": 22, "Pd 4d": 9, "the rest": 18}, "states_at_the_fermi_level_per_eV_per_atom_of_its_element": {"Sc 3d": 1.3, "Pd 4d": 0.17, "Al 3p": 0.44}}, "ground_state": {"method": "r²SCAN", "program": "our DFT code", "energy_above_hull_meV_per_atom": 90, "magnetic_order": "none"}, "notes_on_the_results": {"notes": ["Within 1.5 eV of the Fermi level the density of states, per eV and atom and averaged over about 0.1 eV, is highest (0.82) at the upper end of that range. Within 1.5 eV of the Fermi level it is lowest (0.42) at −1.40 eV."]}, "run_times": {"this_property": ["Our DFT code, r²SCAN single point with density of states (11 atoms, 9×9×9 k-mesh, 17×17×17 k-mesh for the density of states): 49 s on 16 vCPUs (AMD EPYC)."]}}